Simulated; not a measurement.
{"formula": "Y3Au4Sn4", "space_group": "Immm", "property": "plasma frequency and Fermi velocity", "method": {"name": "r²SCAN", "program": "The DFT code and BoltzTraP2 26.3.1", "known_error": "In our tests on 28 metals, its plasma frequencies missed the measured ones by 13% in the median and were mostly too high, most of all in the magnets Fe and FeSn, at 1.7 and 2.6 times the measured."}, "notes": ["BoltzTraP2 interpolated the bands from 408 irreducible k-points. The sums over the Fermi surface are at 300 K, without spin–orbit coupling. The plasma frequency is Drude's, unscreened. All electrons are taken to have one mean free path λ, which isn't calculated. Correlations that make electrons heavier are left out."], "values": {"plasma_frequency_eV": 2.82, "rms_fermi_velocity_1e5_m_per_s": 6.2, "resistivity_times_mean_free_path_1e-16_ohm_m2": 42.0, "lowest_plasma_frequency_eV": 1.96, "highest_plasma_frequency_eV": 3.95, "resistivity_times_mean_free_path_along_best_axis_1e-16_ohm_m2": 23.7, "resistivity_times_mean_free_path_along_worst_axis_1e-16_ohm_m2": 80.7}, "structure": {"cell": {"a": 4.552, "b": 7.219, "c": 15.438}, "sites": [["Y", "2a", 0, 0, 0], ["Y", "4j", 0.5, 0, 0.3697], ["Au", "8l", 0, 0.2967, 0.3312], ["Sn", "4h", 0, 0.197, 0.5], ["Sn", "4i", 0, 0, 0.214]], "relaxed_in": "r²SCAN", "starting_structure": "a guess, made by putting other elements into another crystal's structure, and relaxing or resizing it with learned potentials"}, "ground_state": {"method": "r²SCAN", "program": "dft", "energy_above_hull_meV_per_atom": 107, "magnetic_order": "none"}, "notes_on_the_results": {"notes": ["The plasma frequency is 3.95 eV along a, 2.08 along b and 1.96 along c, with a root mean square of 2.82. On their own k-mesh, these sums have 0.18 states per eV and atom at the Fermi level.", "The resistivity times λ is 23.7 × 10⁻¹⁶ Ω m² along a, 58.9 along b and 80.7 along c, with a harmonic mean of 42.0."]}, "run_times": {"this_property": ["r²SCAN single point with band energies, 5 runs (11 atoms, 200 k-points): from 15 s (bands at 65 k-points) to 52 s (bands at 320 k-points) on 16 vCPUs (Intel Xeon), summing to 2.3 min.", "BoltzTraP2, band interpolation and Boltzmann transport, 3 runs (11 atoms, 4 bands): from 4 s (65 irreducible k-points) to 7 s (408 irreducible k-points) on 4 vCPUs (Intel Xeon), summing to 18 s.", "Together these used 38 vCPU-minutes."]}}